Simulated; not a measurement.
{"formula": "Pb4Sn3WO13", "space_group": "R3m", "property": "band gap", "method": {"name": "HSE06, without phonons or spin–orbit coupling, but for the values that name the coupling", "program": "dft", "known_error": "In our tests on 25 oxides of early transition metals to which it gave 2 to 4 eV, HSE06 missed the measured gap, mostly an edge of absorption, by 0.4 eV on average, and was usually too wide."}, "notes": ["HSE06's band edges were sought on its k-mesh, at points where the ground state's bands lie at or near their edges, and where its own levels pointed to a narrower gap. So a place that symmetry doesn't fix is usually taken from those bands, and is only rough.", "The change that spin–orbit coupling makes to the gap is from HSE06 made self-consistent with it.", "Coordinates of k are in the reciprocal axes of the conventional cell."], "structure": {"cell": {"a": 7.476, "c": 18.558}, "sites": [["Pb", "3a", 0, 0, 0], ["Pb", "9b", 0.1662, 0.8338, 0.8345], ["Sn", "9b", 0.1675, 0.8325, 0.3298], ["W", "3a", 0, 0, 0.4944], ["O", "3a", 0, 0, 0.1289], ["O", "9b", 0.1217, 0.8783, 0.4382], ["O", "9b", 0.1348, 0.8652, 0.6915], ["O", "9b", 0.2017, 0.7983, 0.9686], ["O", "9b", 0.2092, 0.7908, 0.2202]], "relaxed_in": "r²SCAN", "starting_structure": "a guess, made by putting other elements into another crystal's structure, and relaxing or resizing it with learned potentials"}, "values": {"band_gap_eV": 2.3, "gap_type": "indirect", "valence_top_at": "near k = (0.34, 0.32, 0.5)", "conduction_bottom_at": "Γ", "least_direct_gap_eV": 2.96, "least_direct_gap_at": "Γ", "band_gap_with_spin_orbit_eV": 2.17, "least_direct_gap_with_spin_orbit_eV": 2.83}, "ground_state": {"method": "r²SCAN", "program": "dft", "energy_above_hull_meV_per_atom": 0, "band_gap_eV": 1.67, "band_gap_with_spin_orbit_eV": 1.55, "magnetic_order": "none"}, "run_times": {"this_property": ["HSE06 single point with band energies, 2 runs (21 atoms): 29 s (16 k-points, bands at 1 k-point) and 84 s (3×3×3 k-mesh, bands at 3 k-points) on 16 vCPUs (Intel Xeon).", "HSE06+SOC single point with band energies (21 atoms, 16 k-points, bands at 1 k-point): 2.1 min on 32 vCPUs (Intel Xeon).", "Together these used 98 vCPU-minutes."]}}